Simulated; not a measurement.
{"formula": "MgNi4B4", "space_group": "P4_2/n", "property": "orbital make-up of the electronic states", "method": {"name": "r²SCAN, with Löwdin's projections of the states", "program": "our DFT code", "known_error": "In our tests on 61 crystals, our DFT code and VASP agreed within 0.05 eV on a centre and 1 point on a share nine times in ten, but another choice of orbitals often changes a share by 10 to 60% of itself, and typically moves a centre by 0.1 eV, or by 0.3 for an early metal's d and 0.7 for a metal's p."}, "notes": ["Our DFT code projects the states on free atoms' orbitals, made orthogonal by Löwdin's method, and our own script averages over energy, so counts and shares are approximate.", "A shell's centre is the mean energy of the middle 80% of its filled states, over all its element's atoms, and its marks are the means around their 10% and 90% points. Its count includes its share of the bonds, so a formally empty shell has one too.", "Energies are from the Fermi level, and states are counted down to −12 eV, or −17 for B 2p. A shell may have gaps between its marks, so its centre is a mean and needn't be a level. Weight in a distant band can pull a mark far out, and the centre too.", "Densities of states are of both spins, and are converged to about 5%, except beside narrow peaks and in dips. Those at the Fermi level are averaged over about 0.1 eV, so beside a steep edge they take in its tail.", "The rest of the states lies in shells that aren't named, such as most elements' outer s, or in no orbital, as between the atoms. Most metals' empty p shells aren't projected on, so their neighbours' counts and shares take in part of that weight."], "structure": {"origin_choice": 2, "cell": {"a": 6.719, "c": 3.927}, "sites": [["Mg", "2a", 0.25, 0.25, 0.25], ["Ni", "8g", 0.1171, 0.6208, 0.1276], ["B", "8g", 0.066, 0.9256, 0.1351]], "relaxed_in": "r²SCAN", "starting_structure": "a guess, made by putting other elements into a known structure and scaling its cell"}, "values": {"filled_shells": {"Ni 3d": {"electrons_per_atom": 8.7, "centre_eV": -3.09, "lower_mark_eV": -5.4, "upper_mark_eV": -1.3}, "B 2p": {"electrons_per_atom": 2.8, "centre_eV": -5.06, "lower_mark_eV": -8.7, "upper_mark_eV": -1.6}}, "states_at_the_fermi_level_per_eV_per_atom": 0.47, "mean_states_per_eV_per_atom_in_ranges_from_the_fermi_level": {"−1.5 to 0 eV": 0.39, "−0.3 to 0 eV": 0.38, "0 to 0.3 eV": 0.51, "0 to 1.5 eV": 0.35}, "shares_at_the_fermi_level_percent": {"Ni 3d": 55, "B 2p": 34, "the rest": 10}, "states_at_the_fermi_level_per_eV_per_atom_of_its_element": {"Ni 3d": 0.59, "B 2p": 0.37}}, "ground_state": {"method": "r²SCAN", "program": "our DFT code", "energy_above_hull_meV_per_atom": 102, "magnetic_order": "none"}, "notes_on_the_results": {"notes": ["Within 1.5 eV of the Fermi level the density of states, per eV and atom and averaged over about 0.1 eV, is highest (0.55) at −1.25 eV. Within 1.5 eV of the Fermi level it is lowest (0.14) at the upper end of that range."]}, "run_times": {"this_property": ["Our DFT code, r²SCAN single point with density of states (18 atoms, 324 k-points, 1,700-point k-mesh for the density of states): 78 s on 16 vCPUs (Intel Xeon)."]}}